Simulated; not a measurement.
{"subject": "Diffusion of N along the coincidence interface of Ir(111) with Ta-terminated WC-type TaN(0001)", "series": ["Solutes and the host's own atoms diffusing along the coincidence interface of Ir(111) with Ta-terminated WC-type TaN(0001), in which the moving element changes", "Diffusion of N along interfaces of Ir (fcc), in which the liner or cap changes"], "method": "Plane-wave PAW r²SCAN, at a cutoff of 570 eV, with no spin–orbit coupling, zero-point energy, tunnelling or entropy. The periodic cell has 187 sites and one defect, 10.9 Å from its images. Its size is fixed, as are the atoms at its second interface, 13.4 Å away through the Ir and 10.9 Å on the other side. The perfect crystal's cell has 108 sites, and meshes that are about as dense. A learned potential proposed the defect's forms and the hops between them, some of several atoms at once, from 4.5 Å into the Ir, where heights are negative, to 1.0 Å beyond the interface. The guest wasn't tried on the sites of the TaN or inside that, where it may lie lower. An optimiser of ours then relaxed on r²SCAN's forces the forms that might be lowest, and the forms and saddles of the lowest routes, aiming at 0.03 eV/Å, on 4 k-points and with a Gaussian smearing of 0.25 eV. Those runs had no spin. For some lesser hop it found only a path that stays under the route's top, and no saddle. Hops in which atoms pass from site to site in a ring round the cell were left out. Each relaxed hop was traced from end to end, in steps that move no atom by more than about 1 Å, so a short one may have no points but its ends and its top. No frequencies were calculated. Each energy is a single point on 25 k-points, with a search for lower electronic states, extrapolated from a smearing of 0.15 eV. There the program solves a few k-points and interpolates to the rest, and the search's trials take a coarser mesh. The other methods are such single points on r²SCAN's deciding structures, on 25 k-points, scaled to their own volume of Ir: PBEsol (480 eV, lengths × 0.9959) and RPBE (480 eV, lengths × 1.011). Lengths, charges and moments are r²SCAN's. A route is a chain of hops that carries N on without end, at least partly along the named direction, and its migration barrier is its highest point over that defect's lowest form. Each activation energy counts from the lowest state in its own cell, so where the interface binds the mover it can have a higher one than the crystal and still carry more. An activation energy adds the cost of forming that defect from the lowest state of N in the same cell, with the host's atoms taken from or given to the perfect crystal. N was made to travel only as an interstitial.", "known_errors": "In random cases without a gap, a second search, twice as hard and on another potential, changed the easiest direction's value by 0.03 eV on average (2% of the mean value), and by over 0.1 eV in 4 of 32, and the other direction's by 0.02 eV on average (1% of the mean value), and by over 0.1 eV in 3 of 32. In tests, mostly of metals' grain boundaries, a new search in a cell of about twice the area changed the easiest direction's value by 0.15 eV on average (8% of the mean value), and by over 0.1 eV in 7 of 12, and the other direction's by 0.13 eV on average (6% of the mean value), and by over 0.1 eV in 3 of 11. One ordered boundary or interface at 0 K isn't a real one, which is more disordered and has many routes.", "lab_check": "This sort missed its lab check, of activation energies along wires' interfaces. Differences between liners or caps were off by 0.39 eV, or 128% of their measured size. Real liners and caps are often amorphous, and ours are crystals.", "clean_interface": {"method": "r²SCAN", "surface_cells_of_wire_and_partner": [16, 13], "angle_between_their_shortest_lattice_vectors_deg": 13.9, "wire_strain_percent": 0, "partner_principal_strains_percent": [2.7, 2.7], "wire_thickness_A": 13.4, "partner_thickness_A": 10.9, "wire_atoms_in_a_full_layer": 16, "wire_atoms_added_at_the_interface": 0, "wires_outer_layers": [{"atoms": 16, "spacing_from_the_partners_first_layer_A": 2.27}], "pairs_across_the_interface": {"Ir-N": {"shortest_A": 3.61}, "Ir-Ta": {"shortest_A": 2.5, "within_3.73_A": {"pairs_per_nm2": 52.7, "mean_A": 3.01}}}, "work_of_separation_J_m2": 6.1, "work_of_parting_one_layer_within_the_wire_J_m2": 3.76, "found_by": "learned potentials' searches over translations and the number of the wire's atoms, with the lowest forms relaxed in r²SCAN. The orientation and termination were chosen, and the interface was kept sharp."}, "in_the_perfect_crystal": [{"defect": "N on a site", "searched": {"PET-MAD": {"starts": 5, "forms": 1}, "r²SCAN": {"forms": 1}}, "forms": [{"form": "A", "N": {"neighbours_A": {"Ir": [1.96, 1.96, 1.96]}, "next_atom_beyond_those_A": 2.94, "Voronoi_volume_A3": 13.2, "from_the_nearest_Ir_site_A": 1.08, "Bader_charge_e": -0.76}, "over_the_lowest_form_eV": {"r²SCAN": 0.0}}], "lowest_form_over_the_lowest_state_of_N_here_eV": {"r²SCAN": 0.93, "PBEsol": 0.96, "RPBE": 0.81}}, {"defect": "N as an interstitial", "searched": {"PET-MAD": {"starts": 23, "forms": 2, "paths": 8}, "r²SCAN": {"forms": 2, "paths": 1}}, "forms": [{"form": "A", "N": {"neighbours_A": {"Ir": [1.9, 1.9, 1.9, 1.9]}, "next_atom_beyond_those_A": 3.2, "Voronoi_volume_A3": 10.3, "Bader_charge_e": -0.93}, "over_the_lowest_form_eV": {"r²SCAN": 0.0}}, {"form": "B", "N": {"neighbours_A": {"Ir": [2.04, 2.04, 2.04, 2.04, 2.04, 2.04]}, "next_atom_beyond_those_A": 3.37, "Voronoi_volume_A3": 8.5, "Bader_charge_e": -1.0}, "over_the_lowest_form_eV": {"r²SCAN": 1.35}}], "lowest_form_over_the_lowest_state_of_N_here_eV": {"r²SCAN": 0.0, "PBEsol": 0.0, "RPBE": 0.0}, "main_hops": [{"hop": 1, "between_forms": ["A", "B"], "atoms_that_move_A": [["N", 1.67]], "N_at_the_top": {"neighbours_A": {"Ir": [1.84, 1.84, 1.89]}, "next_atom_beyond_those_A": 2.37, "Voronoi_volume_A3": 9.4, "Bader_charge_e": -0.89}, "top_over_its_two_ends_eV": {"r²SCAN": [2.26, 0.91]}, "top_over_the_lowest_form_eV": {"r²SCAN": 2.26}}], "lowest_route_in_any_direction": {"hops_in_a_repeat": 2, "repeat_A": 2.72, "highest_hop": 1, "migration_barrier_eV": {"r²SCAN": 2.26, "PBEsol": 2.1, "RPBE": 2.01}}}], "at_the_interface": [{"defect": "N on a site", "searched": {"PET-MAD": {"starts": 28, "forms": 14}, "r²SCAN": {"forms": 2}}, "forms": [{"form": "A", "N": {"height_A": -0.05, "neighbours_A": {"Ta": [2.04, 2.07, 2.17], "Ir": [2.06, 2.11]}, "next_atom_beyond_those_A": 2.67, "Voronoi_volume_A3": 12.2, "from_the_nearest_Ir_site_A": 1.74, "Bader_charge_e": -1.36}, "over_the_lowest_form_eV": {"r²SCAN": 0.0}}], "lowest_form_over_the_lowest_state_of_N_here_eV": {"r²SCAN": 0.68, "PBEsol": 0.65, "RPBE": 0.59}}, {"defect": "N as an interstitial", "searched": {"PET-MAD": {"starts": 121, "forms": 43, "paths": 71}, "r²SCAN": {"forms": 10, "paths": 6, "further_tops_looked_at": 6}}, "forms": [{"form": "A", "N": {"height_A": 0.41, "neighbours_A": {"Ta": [2.05, 2.05, 2.05], "Ir": [2.37, 2.37, 2.38]}, "next_atom_beyond_those_A": 2.82, "Voronoi_volume_A3": 11.0, "Bader_charge_e": -1.4}, "over_the_lowest_form_eV": {"r²SCAN": 0.0}}, {"form": "B", "N": {"height_A": 0.58, "neighbours_A": {"Ta": [1.97, 2.0, 2.01], "Ir": [2.06]}, "next_atom_beyond_those_A": 2.51, "Voronoi_volume_A3": 10.3, "Bader_charge_e": -1.38}, "over_the_lowest_form_eV": {"r²SCAN": 0.44}}, {"form": "C", "N": {"height_A": 0.67, "neighbours_A": {"Ta": [1.93, 1.97, 2.01], "Ir": [2.03]}, "next_atom_beyond_those_A": 2.59, "Voronoi_volume_A3": 10.0, "Bader_charge_e": -1.39}, "over_the_lowest_form_eV": {"r²SCAN": 0.99}}, {"form": "D", "N": {"height_A": 0.33, "neighbours_A": {"Ir": [1.91], "Ta": [1.94, 1.97, 2.01]}, "next_atom_beyond_those_A": 2.41, "Voronoi_volume_A3": 9.9, "Bader_charge_e": -1.39}, "over_the_lowest_form_eV": {"r²SCAN": 1.27}}, {"form": "E", "N": {"height_A": 0.23, "neighbours_A": {"Ir": [1.93, 2.22], "Ta": [1.97, 1.98, 2.08]}, "next_atom_beyond_those_A": 2.49, "Voronoi_volume_A3": 9.6, "Bader_charge_e": -1.38}, "over_the_lowest_form_eV": {"r²SCAN": 1.36}}], "lowest_form_over_the_lowest_state_of_N_here_eV": {"r²SCAN": 0.0, "PBEsol": 0.0, "RPBE": 0.0}, "main_hops": [{"hop": 1, "between_forms": ["B", "E"], "atoms_that_move_A": [["N", 1.88]], "N_at_the_top": {"height_A": 0.52, "neighbours_A": {"Ta": [1.9, 1.94], "Ir": [1.94]}, "next_atom_beyond_those_A": 2.4, "Voronoi_volume_A3": 10.9, "Bader_charge_e": -1.4}, "top_over_its_two_ends_eV": {"r²SCAN": [1.32, 0.4]}, "top_over_the_lowest_form_eV": {"r²SCAN": 1.76}}, {"hop": 2, "between_forms": ["E", "C"], "atoms_that_move_A": [["N", 1.75]], "N_at_the_top": {"height_A": 0.32, "neighbours_A": {"Ta": [1.95, 2.01], "Ir": [1.97]}, "next_atom_beyond_those_A": 2.22, "Voronoi_volume_A3": 9.7, "Bader_charge_e": -1.38}, "top_over_its_two_ends_eV": {"r²SCAN": [0.46, 0.82]}, "top_over_the_lowest_form_eV": {"r²SCAN": 1.82}}, {"hop": 3, "between_forms": ["B", "D"], "atoms_that_move_A": [["N", 1.83]], "N_at_the_top": {"height_A": -0.04, "neighbours_A": {"Ir": [2.0, 2.0, 2.1], "Ta": [2.06, 2.07]}, "next_atom_beyond_those_A": 2.75, "Voronoi_volume_A3": 9.9, "Bader_charge_e": -1.32}, "top_over_its_two_ends_eV": {"r²SCAN": [1.38, 0.55]}, "top_over_the_lowest_form_eV": {"r²SCAN": 1.82}}, {"hop": 4, "between_forms": ["C", "D"], "atoms_that_move_A": [["N", 1.63]], "N_at_the_top": {"height_A": 0.56, "neighbours_A": {"Ta": [1.89, 1.92], "Ir": [1.95]}, "next_atom_beyond_those_A": 2.45, "Voronoi_volume_A3": 10.7, "Bader_charge_e": -1.39}, "top_over_its_two_ends_eV": {"r²SCAN": [0.87, 0.59]}, "top_over_the_lowest_form_eV": {"r²SCAN": 1.86}}], "lowest_route_along_[-101]": {"hops_in_a_repeat": 8, "repeat_A": {"[-101]": 5.44, "[1-21]": 9.42}, "highest_hop": 4, "migration_barrier_eV": {"r²SCAN": 1.86, "PBEsol": 1.85, "RPBE": 1.64}}, "lowest_route_along_[1-21]": {"hops_in_a_repeat": 8, "repeat_A": {"[-101]": 5.44, "[1-21]": 9.42}, "highest_hop": 4, "migration_barrier_eV": {"r²SCAN": 1.86, "PBEsol": 1.85, "RPBE": 1.64}}}], "result": {"in the perfect crystal": {"carried_in_r²SCAN_by": "N as an interstitial", "activation_energy_eV": {"r²SCAN": 2.26, "PBEsol": 2.1, "RPBE": 2.01}}, "along [-101]": {"carried_in_r²SCAN_by": "N as an interstitial", "activation_energy_eV": {"r²SCAN": 1.86, "PBEsol": 1.85, "RPBE": 1.64}}, "along [1-21]": {"carried_in_r²SCAN_by": "N as an interstitial", "activation_energy_eV": {"r²SCAN": 1.86, "PBEsol": 1.85, "RPBE": 1.64}}, "segregation_energy_eV_negative_if_bound": {"r²SCAN": -3.09, "PBEsol": -3.09, "RPBE": -2.84}, "easiest_top_over_the_lowest_state_in_the_perfect_crystal_eV": {"r²SCAN": -1.23, "PBEsol": -1.23, "RPBE": -1.19}, "easiest_direction_less_the_perfect_crystal_eV": {"r²SCAN": -0.4, "PBEsol": -0.25, "RPBE": -0.36}, "agreement": "The methods agree on the sign. In r²SCAN, PBEsol and RPBE the activation energy is lower along the interface. They span 0.15 eV, or 38% of the largest.", "with_the_segregation_energy_counted": {"about": "That difference plus the segregation energy is the change in the activation energy of the flux of N, while it's dilute and in equilibrium with the perfect crystal. A strongly bound one soon fills its sites, and then gains less.", "easiest_direction_less_the_perfect_crystal_eV": {"r²SCAN": -3.49, "PBEsol": -3.34, "RPBE": -3.2}, "agreement": "The methods agree on the sign. In r²SCAN, PBEsol and RPBE that flux has a lower activation energy along the interface. They span 0.29 eV, or 8% of the largest."}, "log10_rates": {"about": "The common logarithm of (kT/h) exp(−E/kT), per second, with that activation energy as E. The prefactor is assumed, and entropies and correlation are left out, so it may be off by a few powers of ten.", "at_100_C": {"easiest direction": {"r²SCAN": -12.2, "PBEsol": -12.1, "RPBE": -9.3, "spread": 2.9}, "perfect crystal": {"r²SCAN": -17.6, "PBEsol": -15.5, "RPBE": -14.3, "spread": 3.3}}, "at_400_C": {"easiest direction": {"r²SCAN": -0.8, "PBEsol": -0.7, "RPBE": 0.9, "spread": 1.7}, "perfect crystal": {"r²SCAN": -3.8, "PBEsol": -2.6, "RPBE": -1.9, "spread": 1.9}}}}, "structures": {"of": "N as an interstitial, at the interface, relaxed in r²SCAN", "cell_A": [[10.8748, 0.0, 0.0], [-5.4374, 9.4178, 0.0], [-5.4374, 3.1393, 24.319]], "interface_at_z_A": 12.16, "symbols": "Ir Ir Ir Ir Ir Ir Ir Ir Ir Ir Ir Ir Ir Ir Ir Ir N N N N N N N N N N N N N Ta Ta Ta Ta Ta Ta Ta Ta Ta Ta Ta Ta Ta Ir Ir Ir Ir Ir Ir Ir Ir Ir Ir Ir Ir Ir Ir Ir Ir Ir Ir Ir Ir Ir Ir Ir Ir Ir Ir Ir Ir Ir Ir Ir Ir Ir Ir Ir Ir Ir Ir Ir Ir Ir Ir Ir Ir Ir Ir Ir Ir Ir Ir Ir Ir Ir Ir Ir Ir Ir Ir Ir Ir Ir Ir Ir Ir Ir Ir Ir Ir Ir Ir Ir Ir Ir Ir Ir Ir Ir Ir Ir Ir Ta Ta Ta Ta Ta Ta Ta Ta Ta Ta Ta Ta Ta N N N N N N N N N N N N N Ta Ta Ta Ta Ta Ta Ta Ta Ta Ta Ta Ta Ta N N N N N N N N N N N N N Ta Ta Ta Ta Ta Ta Ta Ta Ta Ta Ta Ta Ta N", "lowest_form_A": [[-5.08, 3.49, 24.31], [-6.48, 5.9, 24.12], [-8.05, 8.19, 24.1], [-9.35, 10.52, 24.31], [-2.43, 3.3, 24.31], [-3.69, 5.77, 24.18], [-5.12, 8.14, 24.12], [-6.58, 10.38, 24.18], [0.36, 3.32, 24.12], [-1.06, 5.6, 24.1], [-2.48, 8.16, 24.12], [-3.82, 10.44, 24.12], [3.12, 3.53, 24.1], [1.63, 5.77, 24.04], [0.14, 8.1, 24.12], [-1.15, 10.58, 24.18], [-4.27, 4.31, 20.46], [-6.35, 6.48, 20.42], [3.69, 3.58, 20.42], [2.5, 8.65, 20.42], [1.63, 5.77, 20.4], [0.8, 2.9, 20.42], [0.4, 10.81, 20.46], [-0.44, 7.93, 20.42], [-1.3, 5.08, 20.42], [-7.56, 11.61, 20.46], [-2.55, 10.1, 20.45], [-3.4, 7.22, 20.45], [-5.48, 9.41, 20.45], [-2.58, 3.98, 21.91], [-4.75, 5.97, 21.91], [5.28, 3.02, 21.91], [-6.69, 8.13, 21.9], [3.24, 5.23, 21.88], [-3.04, 11.8, 21.9], [-8.69, 10.31, 21.91], [1.29, 7.44, 21.88], [0.36, 4.65, 21.88], [-5.88, 11.2, 21.91], [-0.79, 9.56, 21.91], [-1.69, 6.8, 21.9], [-3.81, 8.91, 21.89], [-3.81, 8.91, 2.2], [0.28, 1.9, 2.13], [-1.12, 4.22, 2.1], [-2.5, 6.54, 2.13], [-1.05, 8.87, 2.13], [3.03, 1.81, 2.13], [1.65, 4.2, 2.08], [0.26, 6.54, 2.08], [1.66, 8.93, 2.1], [5.73, 1.83, 2.09], [4.35, 4.17, 2.1], [2.98, 6.58, 2.08], [4.36, 8.96, 2.13], [8.43, 1.88, 2.09], [7.04, 4.19, 2.09], [5.66, 6.54, 2.13], [-2.44, 8.12, 4.35], [1.63, 1.08, 4.35], [0.27, 3.44, 4.31], [-1.08, 5.78, 4.32], [0.29, 8.11, 4.31], [4.36, 1.05, 4.32], [2.98, 3.42, 4.32], [1.63, 5.77, 4.28], [2.99, 8.12, 4.32], [7.08, 1.06, 4.3], [5.69, 3.41, 4.3], [4.32, 5.76, 4.31], [-5.18, 8.12, 4.35], [-1.08, 1.08, 4.32], [-2.45, 3.43, 4.3], [-3.83, 5.77, 4.32], [-1.07, 7.34, 6.55], [-2.45, 9.71, 6.54], [1.62, 2.65, 6.54], [0.28, 5.0, 6.56], [1.63, 7.33, 6.56], [0.27, 9.69, 6.52], [4.32, 2.65, 6.51], [2.98, 5.0, 6.55], [4.34, 7.32, 6.54], [2.98, 9.67, 6.51], [7.06, 2.63, 6.49], [5.7, 4.99, 6.52], [-3.8, 7.34, 6.54], [-5.18, 9.69, 6.54], [-1.09, 2.63, 6.52], [-2.42, 5.0, 6.51], [0.26, 6.55, 8.79], [-1.12, 8.94, 8.76], [2.96, 1.86, 8.74], [1.64, 4.2, 8.79], [2.98, 6.57, 8.79], [1.58, 8.9, 8.75], [5.67, 1.87, 8.66], [4.36, 4.25, 8.74], [5.74, 6.57, 8.76], [4.35, 8.88, 8.74], [8.43, 1.81, 8.66], [7.1, 4.22, 8.66], [-2.43, 6.57, 8.74], [-3.81, 8.91, 8.74], [0.26, 1.81, 8.76], [-1.06, 4.17, 8.75], [1.63, 5.77, 11.18], [0.18, 8.1, 11.07], [-1.1, 10.58, 11.01], [3.1, 3.53, 11.13], [4.37, 5.87, 11.07], [2.84, 8.17, 11.13], [1.58, 10.47, 10.8], [5.72, 3.47, 10.8], [-3.72, 5.73, 11.02], [-5.14, 8.11, 11.04], [-6.61, 10.42, 11.01], [-2.42, 3.38, 10.8], [-1.05, 5.62, 11.13], [-2.45, 8.16, 11.04], [-3.84, 10.46, 11.05], [0.34, 3.36, 11.07], [-2.49, 4.05, 13.26], [-4.72, 5.99, 13.31], [5.18, 3.06, 13.26], [4.22, 8.11, 13.3], [3.24, 5.24, 13.34], [2.36, 2.36, 13.3], [2.2, 10.2, 13.26], [1.28, 7.43, 13.34], [0.36, 4.64, 13.34], [-0.44, 1.74, 13.3], [-0.82, 9.58, 13.3], [-1.7, 6.85, 13.3], [-3.81, 8.91, 13.29], [-4.25, 4.36, 14.75], [4.53, 6.48, 14.79], [3.68, 3.58, 14.79], [2.5, 8.64, 14.79], [1.63, 5.77, 14.82], [0.79, 2.9, 14.79], [0.36, 10.81, 14.75], [-0.44, 7.93, 14.79], [-1.29, 5.09, 14.79], [-2.1, 2.15, 14.75], [-2.56, 10.11, 14.75], [-3.4, 7.23, 14.75], [-5.47, 9.4, 14.75], [-2.56, 3.84, 16.15], [-4.65, 6.01, 16.17], [5.39, 3.1, 16.15], [-6.73, 8.18, 16.18], [3.3, 5.28, 16.19], [2.46, 2.38, 16.18], [2.06, 10.36, 16.15], [1.22, 7.46, 16.19], [0.37, 4.57, 16.19], [-5.9, 11.09, 16.17], [-0.87, 9.63, 16.17], [-1.72, 6.74, 16.18], [-3.81, 8.91, 16.16], [-4.23, 4.31, 17.6], [-6.32, 6.49, 17.61], [3.72, 3.58, 17.6], [2.48, 8.68, 17.6], [1.63, 5.77, 17.61], [0.79, 2.87, 17.61], [0.38, 10.84, 17.6], [-0.46, 7.95, 17.61], [-1.32, 5.05, 17.6], [-7.58, 11.58, 17.6], [-2.55, 10.11, 17.6], [-3.4, 7.22, 17.6], [-5.48, 9.4, 17.6], [-2.56, 3.85, 19.03], [-4.66, 6.01, 19.04], [5.39, 3.1, 19.03], [-6.73, 8.19, 19.03], [3.3, 5.28, 19.02], [-2.97, 11.8, 19.03], [-8.82, 10.36, 19.03], [1.22, 7.46, 19.03], [0.37, 4.57, 19.02], [-5.9, 11.1, 19.04], [-0.87, 9.63, 19.04], [-1.73, 6.74, 19.03], [-3.81, 8.91, 19.04], [1.63, 12.05, 12.57]], "top_of_the_easiest_route_A": [[-5.08, 3.49, 24.31], [-6.48, 5.9, 24.12], [-8.05, 8.19, 24.1], [-9.35, 10.52, 24.31], [-2.43, 3.3, 24.31], [-3.69, 5.77, 24.18], [-5.12, 8.14, 24.12], [-6.58, 10.38, 24.18], [0.36, 3.32, 24.12], [-1.06, 5.6, 24.1], [-2.48, 8.16, 24.12], [-3.82, 10.44, 24.12], [3.12, 3.53, 24.1], [1.63, 5.77, 24.04], [0.14, 8.1, 24.12], [-1.15, 10.58, 24.18], [-4.27, 4.31, 20.46], [-6.35, 6.48, 20.42], [3.69, 3.58, 20.42], [2.5, 8.65, 20.42], [1.63, 5.77, 20.4], [0.8, 2.9, 20.42], [0.4, 10.81, 20.46], [-0.44, 7.93, 20.42], [-1.3, 5.08, 20.42], [-7.56, 11.61, 20.46], [-2.55, 10.1, 20.45], [-3.4, 7.22, 20.45], [-5.48, 9.41, 20.45], [-2.58, 3.98, 21.91], [-4.75, 5.97, 21.91], [5.28, 3.02, 21.91], [-6.69, 8.13, 21.9], [3.24, 5.23, 21.88], [-3.04, 11.8, 21.9], [-8.69, 10.31, 21.91], [1.29, 7.44, 21.88], [0.36, 4.65, 21.88], [-5.88, 11.2, 21.91], [-0.79, 9.56, 21.91], [-1.69, 6.8, 21.9], [-3.81, 8.91, 21.89], [-3.84, 8.89, 2.19], [0.25, 1.88, 2.13], [-1.15, 4.2, 2.09], [-2.53, 6.53, 2.12], [-1.08, 8.85, 2.13], [3.0, 1.79, 2.13], [1.62, 4.18, 2.08], [0.23, 6.52, 2.08], [1.63, 8.91, 2.1], [5.7, 1.81, 2.09], [4.32, 4.15, 2.09], [2.95, 6.56, 2.08], [4.34, 8.95, 2.12], [8.4, 1.86, 2.09], [7.0, 4.17, 2.08], [5.62, 6.53, 2.12], [-2.49, 8.08, 4.33], [1.58, 1.05, 4.34], [0.22, 3.42, 4.31], [-1.14, 5.75, 4.3], [0.24, 8.08, 4.31], [4.32, 1.02, 4.32], [2.94, 3.39, 4.31], [1.58, 5.74, 4.3], [2.94, 8.09, 4.32], [7.03, 1.03, 4.3], [5.65, 3.38, 4.3], [4.28, 5.74, 4.3], [-5.22, 8.09, 4.34], [-1.14, 1.06, 4.32], [-2.5, 3.4, 4.3], [-3.88, 5.74, 4.3], [-1.13, 7.31, 6.54], [-2.51, 9.66, 6.52], [1.54, 2.61, 6.52], [0.2, 4.96, 6.54], [1.56, 7.3, 6.55], [0.21, 9.66, 6.52], [4.27, 2.61, 6.51], [2.92, 4.96, 6.53], [4.28, 7.29, 6.53], [2.92, 9.63, 6.52], [7.0, 2.59, 6.5], [5.65, 4.95, 6.5], [-3.86, 7.3, 6.52], [-5.24, 9.65, 6.52], [-1.16, 2.59, 6.52], [-2.5, 4.96, 6.52], [0.18, 6.5, 8.77], [-1.2, 8.89, 8.76], [2.87, 1.81, 8.7], [1.53, 4.17, 8.7], [2.92, 6.54, 8.79], [1.52, 8.86, 8.74], [5.59, 1.83, 8.7], [4.27, 4.2, 8.71], [5.67, 6.51, 8.73], [4.28, 8.84, 8.73], [8.32, 1.74, 8.7], [7.02, 4.16, 8.68], [-2.5, 6.52, 8.74], [-3.88, 8.86, 8.72], [0.16, 1.76, 8.74], [-1.17, 4.12, 8.74], [1.52, 5.78, 11.11], [0.06, 8.03, 11.11], [-1.24, 10.53, 10.98], [2.87, 3.44, 10.79], [4.3, 5.79, 11.02], [2.78, 8.1, 11.08], [1.4, 10.42, 10.9], [5.63, 3.42, 10.89], [-3.8, 5.66, 10.96], [-5.22, 8.05, 11.02], [-6.7, 10.35, 11.0], [-2.56, 3.26, 10.89], [-1.14, 5.57, 11.13], [-2.54, 8.09, 11.02], [-3.97, 10.39, 11.05], [0.18, 3.31, 10.99], [-2.54, 4.03, 13.28], [-4.67, 6.05, 13.3], [5.24, 3.1, 13.35], [4.2, 8.28, 13.29], [3.37, 5.5, 13.39], [2.42, 2.02, 13.27], [2.19, 10.41, 13.29], [1.31, 7.48, 13.32], [0.4, 4.64, 13.29], [-0.44, 1.77, 13.27], [-0.73, 9.6, 13.29], [-1.64, 6.83, 13.3], [-3.83, 8.78, 13.28], [-4.22, 4.35, 14.74], [4.59, 6.55, 14.82], [3.86, 3.65, 14.94], [2.52, 8.72, 14.78], [1.68, 5.81, 14.8], [0.86, 2.88, 14.75], [0.44, 10.87, 14.74], [-0.4, 7.95, 14.79], [-1.23, 5.1, 14.76], [-2.08, 2.22, 14.74], [-2.49, 10.08, 14.79], [-3.35, 7.23, 14.79], [-5.45, 9.42, 14.76], [-2.52, 3.87, 16.16], [-4.61, 6.04, 16.18], [5.44, 3.13, 16.2], [-6.7, 8.23, 16.18], [3.34, 5.31, 16.21], [2.52, 2.41, 16.16], [2.09, 10.39, 16.17], [1.25, 7.49, 16.18], [0.42, 4.58, 16.16], [-5.86, 11.12, 16.16], [-0.84, 9.64, 16.18], [-1.68, 6.75, 16.17], [-3.78, 8.92, 16.17], [-4.2, 4.34, 17.61], [-6.29, 6.52, 17.62], [3.75, 3.6, 17.63], [2.5, 8.7, 17.6], [1.65, 5.78, 17.6], [0.82, 2.89, 17.59], [0.41, 10.85, 17.62], [-0.44, 7.96, 17.6], [-1.28, 5.06, 17.6], [-7.54, 11.59, 17.6], [-2.52, 10.12, 17.61], [-3.37, 7.23, 17.61], [-5.45, 9.42, 17.6], [-2.55, 3.86, 19.04], [-4.64, 6.02, 19.04], [5.41, 3.11, 19.05], [-6.72, 8.2, 19.04], [3.31, 5.29, 19.03], [-2.96, 11.81, 19.03], [-8.8, 10.37, 19.04], [1.23, 7.47, 19.02], [0.38, 4.58, 19.02], [-5.88, 11.1, 19.03], [-0.86, 9.63, 19.04], [-1.71, 6.74, 19.03], [-3.8, 8.92, 19.04], [2.83, 3.78, 12.72]]}, "run_times": ["search for forms and paths on the learned potential PET-MAD, 17 runs (108 to 188 atoms): 1 to 517 s each on 8 vCPUs (AMD EPYC, AMD EPYC 9755, Intel Xeon).", "search for forms and paths on the learned potential PET-MAD, 2 runs (187 to 188 atoms): 22 to 2,196 s each on 16 vCPUs (AMD EPYC, AMD EPYC 9755).", "force constants on the learned potential PET-MAD, from which DFT's optimiser starts, 10 runs (187 to 188 atoms): 62 to 260 s each on 8 vCPUs (AMD EPYC, AMD EPYC 9755, Intel Xeon).", "r²SCAN relaxations of forms, paths and saddles in the DFT code, 11 runs (187 to 188 atoms): 20 to 251 s each on one H100.", "r²SCAN single point, with a search for lower electronic states, in the DFT code, 14 runs (108 to 188 atoms): 39 to 133 s each on one H100.", "PBEsol stresses of the perfect crystal, for its lattice, in the DFT code (1 atoms): 5 s on 16 vCPUs (AMD EPYC).", "PBEsol single point, with a search for lower electronic states, in the DFT code, 7 runs (108 to 188 atoms): 26 to 59 s each on one H100.", "RPBE stresses of the perfect crystal, for its lattice, in the DFT code (1 atoms): 5 s on 16 vCPUs (AMD EPYC).", "RPBE single point, with a search for lower electronic states, in the DFT code, 7 runs (108 to 188 atoms): 23 to 52 s each on one H100.", "r²SCAN single point, with a search for lower electronic states, in the DFT code, 2 runs (108 to 187 atoms): 49 to 92 s each on one H200.", "PBEsol single point, with a search for lower electronic states, in the DFT code, 2 runs (108 to 187 atoms): 20 to 44 s each on one H200.", "RPBE single point, with a search for lower electronic states, in the DFT code, 2 runs (108 to 187 atoms): 27 to 47 s each on one H200.", "r²SCAN relaxations of forms, paths and saddles in the DFT code, 4 runs (108 to 109 atoms): 293 to 2,140 s each on 8 vCPUs (AMD EPYC, Intel Xeon)."]}